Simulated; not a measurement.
{"title": "Ordered monolayers of R–SH (R = ethyl) on bare NiAl(110)", "method": "Plane-wave PAW DFT in VASP 6.6.1, at 0 K with no vibrations. rev-vdW-DF2 relaxed the structures, and r²SCAN+rVV10, optB88-vdW and BEEF-vdW are single points on those. The three vdW-DFs use VASP's recommended PAW datasets at 500 eV, and r²SCAN+rVV10 harder ones at 600 eV. The single points have real-space projectors, a dipole correction and on a metal a finer mesh of k-points than the relaxations. Smearing is Gaussian, of 0.15 eV on a metal and otherwise 0.03, and energies are extrapolated to none. At each density, rigid molecules with extended chains were packed from random starts, the learned potential PET-MAD-S with D3 relaxed and varied the best of those, and DFT relaxed the lowest few. The free molecule is the lowest of up to four conformers, with its chain extended.", "known_errors": "This kind of calculation missed our marks against measured monolayers, each of which was compared at its measured density, or else at the one with the lowest energy per molecule. For 33 layers the change of work function was off by 0.5 to 0.6 eV (69 to 87%, by the functional), mostly too negative, which is about as poor as guessing one value. Only 8 of those were measured from a clean face, and there rev-vdW-DF2 was off by 0.4 eV (56%). The tilts of 22 were off by 23° (109%), mostly too large. The thicknesses of 13 were off by 18%, and the densities of 18 by 19%, both mostly too small. The energies are unchecked. A second, harder search of 55 random layers found a packing over 0.1 eV lower for 3 of them, by up to 0.3 eV (16%). It moved their changes of work function, which depend strongly on the packing, by about 0.14 eV (12%) on average, and by up to 1.6 eV. Finer k-points moved 16 layers' energies by at most 0.02 eV (0.3% on average). The layer is a perfect crystal with at most three molecules in its cell, on a flat face. So small a cell can space the heads unevenly, which overstates a layer's crowding. A real layer has disordered chains, domains and pinholes, and may rebuild the face, as thiolates do on Cu, Ag and Au by binding adatoms. The search started from the stated form of the head, with acidic protons free to move, so another form may be lower. No barrier to forming the layer, or to its falling apart, was calculated. The energies leave out the entropy that a gas loses on binding, and any solvent, so they don't by themselves say which density forms. ", "face": {"name": "bare NiAl(110)", "made": "The slab was cut from the bulk crystal, with 4 atomic layers. The lowest 2 are held at the bulk's places. It keeps the lattice constants of r²SCAN+rVV10, and was relaxed again in each layer's own cell."}, "molecule": {"formula": "C₂H₆S", "smiles": "SCC", "R": "ethyl"}, "equation": "R–SH → RS* + ½ H₂", "notation": "* marks what is on the face, and a negative energy is downhill from the clean face and the gas. A tilt is from the face's normal, and the thickness runs from the clean face's highest atom to each molecule's highest, both other than H, and is averaged over the cell's molecules. The change of work function is that of the vacuum level over the face, against that under the slab.", "layers": [{"molecules_per_nm²": 4.33, "area_per_molecule_Å²": 23.1, "molecules_in_the_cell": 1, "k_points": "7×10", "energy_of_the_equation_per_molecule_eV": {"rev-vdW-DF2": -1.23, "r²SCAN+rVV10": -1.3, "optB88-vdW": -1.26, "BEEF-vdW": -0.88}, "energy_per_area_in_rev-vdW-DF2_eV_per_nm²": -5.3, "change_of_work_function_eV": {"rev-vdW-DF2": -1.21, "r²SCAN+rVV10": -1.33, "optB88-vdW": -1.18, "BEEF-vdW": -1.11}, "work_function_of_the_clean_slab_eV": {"rev-vdW-DF2": 4.9, "r²SCAN+rVV10": 4.86, "optB88-vdW": 4.89, "BEEF-vdW": 4.9}, "thickness_Å": 3.6, "each_molecule's_bonds_to_the_face_Å": ["S–Ni 2.29, S–Al 2.37"], "packings_relaxed_with_the_potential": 53, "DFT's_other_packings_above_it_eV_per_molecule": [0.02, 0.02]}, {"molecules_per_nm²": 3.46, "area_per_molecule_Å²": 28.9, "molecules_in_the_cell": 2, "k_points": "4×8", "energy_of_the_equation_per_molecule_eV": {"rev-vdW-DF2": -1.27, "r²SCAN+rVV10": -1.41, "optB88-vdW": -1.27, "BEEF-vdW": -0.9}, "energy_per_area_in_rev-vdW-DF2_eV_per_nm²": -4.4, "change_of_work_function_eV": {"rev-vdW-DF2": -1.56, "r²SCAN+rVV10": -1.7, "optB88-vdW": -1.53, "BEEF-vdW": -1.45}, "work_function_of_the_clean_slab_eV": {"rev-vdW-DF2": 4.91, "r²SCAN+rVV10": 4.88, "optB88-vdW": 4.89, "BEEF-vdW": 4.91}, "thickness_Å": 3.5, "each_molecule's_bonds_to_the_face_Å": ["S–Ni 2.30, S–Al 2.38", "S–Ni 2.23, S–Ni 2.25, S–Al 2.44, S–Al 2.47"], "packings_relaxed_with_the_potential": 59, "DFT's_other_packings_above_it_eV_per_molecule": [0.01, 0.1]}], "between_the_densities": {"molecules_per_nm²_with_the_lowest_energy_per_molecule": {"rev-vdW-DF2": 3.46, "r²SCAN+rVV10": 3.46, "optB88-vdW": 3.46, "BEEF-vdW": 3.46}, "one_density_is_within_0.05_eV_of_the_lowest_in_every_method": true, "energy_of_each_added_molecule_eV": {"from 3.46 to 4.33 per nm²": {"rev-vdW-DF2": -1.1, "r²SCAN+rVV10": -0.9, "optB88-vdW": -1.2, "BEEF-vdW": -0.8}}, "note": "An added molecule's energy is a small difference between two layers, which magnifies their errors several times."}, "structure_of_one_layer": {"molecules_per_nm²": 4.33, "cell_Å": [[5.715, 0.0, 0.0], [0.0, 4.041, 0.0], [0.0, 0.0, 30.0]], "atoms_Å": ["Ni 2.86 2.02 1.00 held", "Al 4.29 0.00 1.00 held", "Ni 2.86 0.00 3.02 held", "Al 4.29 2.02 3.02 held", "Ni 2.84 2.07 5.12", "Al 4.26 0.03 5.03", "Ni 2.88 0.02 7.09", "Al 4.32 2.06 7.11", "Ni 0.00 2.02 1.00 held", "Al 1.43 0.00 1.00 held", "Ni 0.00 0.00 3.02 held", "Al 1.43 2.02 3.02 held", "Ni 0.02 2.04 5.03", "Al 1.45 0.04 5.07", "Ni -0.05 0.02 6.91", "Al 1.40 2.08 7.24", "S 1.96 4.74 9.07", "C 3.15 5.67 10.17", "C 4.22 4.81 10.81", "H 3.59 6.48 9.56", "H 2.50 6.15 10.92", "H 3.79 4.05 11.47", "H 4.88 5.46 11.41", "H 4.85 4.32 10.05"]}, "run_times": ["rev-vdW-DF2 relaxation of a molecule in VASP, with the learned potential PET-MAD-S choosing the steps, 3 runs (2 to 9 atoms): 160 to 535 s each on 8 vCPUs (AMD EPYC, Intel Xeon).", "single points of a molecule in VASP, in rev-vdW-DF2, optB88-vdW, BEEF-vdW, 2 runs (2 to 9 atoms): 206 to 409 s each on 8 vCPUs (AMD EPYC).", "single points of a molecule in VASP, in r²SCAN+rVV10, 2 runs (2 to 9 atoms): 183 to 461 s each on 8 vCPUs (AMD EPYC).", "search over packings with the learned potential PET-MAD-S and D3 (24 atoms): 100 s on 16 vCPUs (AMD EPYC).", "rev-vdW-DF2 relaxation in VASP, with the learned potential PET-MAD-S choosing the steps, 8 runs (16 to 40 atoms): 306 to 1,171 s each on 16 vCPUs (AMD EPYC).", "single points in VASP, in rev-vdW-DF2, optB88-vdW, BEEF-vdW, 5 runs (16 to 40 atoms): 646 to 2,583 s each on 16 vCPUs (AMD EPYC).", "single points in VASP, in r²SCAN+rVV10, 4 runs (16 to 56 atoms): 1,650 to 5,790 s each on 32 vCPUs (AMD EPYC).", "single points in VASP, in rev-vdW-DF2, with spin (24 atoms): 405 s on 16 vCPUs (AMD EPYC).", "search over packings with the learned potential PET-MAD-S and D3 (56 atoms): 238 s on 32 vCPUs (Intel Xeon).", "rev-vdW-DF2 relaxation in VASP, with the learned potential PET-MAD-S choosing the steps, 3 runs (56 atoms): 499 to 767 s each on 32 vCPUs (AMD EPYC, Intel Xeon).", "single points in VASP, in rev-vdW-DF2, optB88-vdW, BEEF-vdW (56 atoms): 1,512 s on 32 vCPUs (AMD EPYC).", "single points in VASP, in rev-vdW-DF2, with spin (56 atoms): 1,195 s on 32 vCPUs (AMD EPYC)."]}